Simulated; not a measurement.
{"series": "On amorphous Al₂O₃ with 7.2 F per nm², one Al atom takes one py after another", "what_changes": "their number", "about": "These values are gathered from the members' own records, and the series may have further members that aren't given here. A pair of members is compared in the methods that have both. The methods disagree on it if two put it in opposite orders, each by more than any stated margin, and it's otherwise too close to tell if one is within that margin. Signs are counted likewise. A percentage is null where the mean size is within the margin. Agreement between methods doesn't show that they're right.", "quantities": [{"quantity": "the energy to take up the last ligand, in eV", "methods_and_checks": ["A model of a step in thermal atomic layer etching. Materials and reagents are varied systematically, so this pair needn't be a known or workable etch. Each value is the energy of its equation's right side less the left, so a large positive one is a very unfavourable step. What isn't in square brackets is a gas. Each gas is the one written molecule, though some would condense or form dimers, as those of Al and Ga do strongly. Plane-wave PAW DFT, with no zero-point terms. Learned potentials proposed the structures, r²SCAN+rVV10 converged them, and any other method is a single point on those. RPBE has no dispersion term, so can put a state that dispersion binds, as it does a large adsorbed molecule, far too high. This sort of step hasn't been checked against measurements on surfaces. With two or more ligands on the atom, one search alone can miss a far lower form. "], "members": [{"member": "1", "note": "[surface] + pyridine → [Al with 1 py]. With 1 py, 1 of the surface's own F has gone to a new site, and that state's energy includes this, on which the methods can differ much. py is pyridine. The whole face can rebuild to a lower form. Its own record lists a doubt.", "r²SCAN+rVV10": -1.94, "HSE06-D3(BJ)": -1.95, "rev-vdW-DF2": -1.79, "RPBE": -0.96, "ωB97M-V": -1.95}, {"member": "2", "note": "[Al with 1 py] + pyridine → [Al with 2 py]. With 1 py, 1 of the surface's own F has gone to a new site, and that state's energy includes this, on which the methods can differ much. With 2 py, 1 of the surface's own F has gone to a new site, and that state's energy includes this, on which the methods can differ much. py is pyridine. By a learned potential, the surface with 2 py on its Al atom is metastable by about 0.5 eV. The whole face can rebuild to a lower form. Its own record lists a doubt.", "r²SCAN+rVV10": -0.77, "HSE06-D3(BJ)": -0.74, "rev-vdW-DF2": -0.7, "RPBE": 0.21, "ωB97M-V": -0.81}], "agreement": {"margin": 0.03, "all methods but RPBE": {"on_each_member's_sign": {"agree": 2, "disagree": 0}, "on_each_pair's_order": {"agree": 1, "disagree": 0}}, "all methods": {"on_each_member's_sign": {"agree": 1, "disagree": 1}, "on_each_pair's_order": {"agree": 1, "disagree": 0}}, "HSE06-D3(BJ) against r²SCAN+rVV10": {"on_each_member's_sign": {"agree": 2, "disagree": 0}, "on_each_pair's_order": {"agree": 1, "disagree": 0}, "mean_difference": 0.01, "mean_absolute_difference_as_percent_of_the_mean_size": 1.5, "mean_absolute_difference_in_changes_between_members_as_percent_of_their_mean_size": 3.4}, "rev-vdW-DF2 against r²SCAN+rVV10": {"on_each_member's_sign": {"agree": 2, "disagree": 0}, "on_each_pair's_order": {"agree": 1, "disagree": 0}, "mean_difference": 0.11, "mean_absolute_difference_as_percent_of_the_mean_size": 8.1, "mean_absolute_difference_in_changes_between_members_as_percent_of_their_mean_size": 6.8}, "ωB97M-V against r²SCAN+rVV10": {"on_each_member's_sign": {"agree": 2, "disagree": 0}, "on_each_pair's_order": {"agree": 1, "disagree": 0}, "mean_difference": -0.025, "mean_absolute_difference_as_percent_of_the_mean_size": 1.8, "mean_absolute_difference_in_changes_between_members_as_percent_of_their_mean_size": 2.6}, "RPBE against r²SCAN+rVV10": {"on_each_member's_sign": {"agree": 1, "disagree": 1}, "on_each_pair's_order": {"agree": 1, "disagree": 0}, "mean_difference": 0.98, "mean_absolute_difference_as_percent_of_the_mean_size": 72.3, "mean_absolute_difference_in_changes_between_members_as_percent_of_their_mean_size": 0.0}}}, {"quantity": "the energy for the atom to leave with its ligands, in eV", "methods_and_checks": ["A model of a step in thermal atomic layer etching. Materials and reagents are varied systematically, so this pair needn't be a known or workable etch. Each value is the energy of its equation's right side less the left, so a large positive one is a very unfavourable step. What isn't in square brackets is a gas. Each gas is the one written molecule, though some would condense or form dimers, as those of Al and Ga do strongly. Plane-wave PAW DFT, with no zero-point terms. Learned potentials proposed the structures, r²SCAN+rVV10 converged them, and any other method is a single point on those. RPBE has no dispersion term, so can put a state that dispersion binds, as it does a large adsorbed molecule, far too high. This sort of step hasn't been checked against measurements on surfaces. With two or more ligands on the atom, one search alone can miss a far lower form. "], "members": [{"member": "1", "note": "[Al with 1 py] → [vacancy] + AlF₃(py). With 1 py, 1 of the surface's own F has gone to a new site, and that state's energy includes this, on which the methods can differ much. The whole face can rebuild to a lower form. Its own record lists a doubt.", "r²SCAN+rVV10": 3.26, "HSE06-D3(BJ)": 3.22, "rev-vdW-DF2": 2.71, "RPBE": 1.18, "ωB97M-V": 3.18}, {"member": "2", "note": "[Al with 2 py] → [vacancy] + AlF₃(py)₂. With 2 py, 1 of the surface's own F has gone to a new site, and that state's energy includes this, on which the methods can differ much. By a learned potential, the surface with 2 py on its Al atom is metastable by about 0.5 eV. The whole face can rebuild to a lower form. Its own record lists a doubt.", "r²SCAN+rVV10": 3.13, "HSE06-D3(BJ)": 3.16, "rev-vdW-DF2": 2.65, "RPBE": 0.57, "ωB97M-V": 3.14}], "agreement": {"margin": 0.03, "all methods but RPBE": {"on_each_member's_sign": {"agree": 2, "disagree": 0}, "on_each_pair's_order": {"agree": 1, "disagree": 0}}, "all methods": {"on_each_member's_sign": {"agree": 2, "disagree": 0}, "on_each_pair's_order": {"agree": 1, "disagree": 0}}, "HSE06-D3(BJ) against r²SCAN+rVV10": {"on_each_member's_sign": {"agree": 2, "disagree": 0}, "on_each_pair's_order": {"agree": 1, "disagree": 0}, "mean_difference": -0.005, "mean_absolute_difference_as_percent_of_the_mean_size": 1.1, "mean_absolute_difference_in_changes_between_members_as_percent_of_their_mean_size": 53.8}, "rev-vdW-DF2 against r²SCAN+rVV10": {"on_each_member's_sign": {"agree": 2, "disagree": 0}, "on_each_pair's_order": {"agree": 1, "disagree": 0}, "mean_difference": -0.515, "mean_absolute_difference_as_percent_of_the_mean_size": 16.1, "mean_absolute_difference_in_changes_between_members_as_percent_of_their_mean_size": 53.8}, "ωB97M-V against r²SCAN+rVV10": {"on_each_member's_sign": {"agree": 2, "disagree": 0}, "on_each_pair's_order": {"agree": 1, "disagree": 0}, "mean_difference": -0.035, "mean_absolute_difference_as_percent_of_the_mean_size": 1.4, "mean_absolute_difference_in_changes_between_members_as_percent_of_their_mean_size": 69.2}, "RPBE against r²SCAN+rVV10": {"on_each_member's_sign": {"agree": 2, "disagree": 0}, "on_each_pair's_order": {"agree": 1, "disagree": 0}, "mean_difference": -2.32, "mean_absolute_difference_as_percent_of_the_mean_size": 72.6, "mean_absolute_difference_in_changes_between_members_as_percent_of_their_mean_size": 369.2}}}, {"quantity": "the energy of the whole removal from this site, in eV", "methods_and_checks": ["A model of a step in thermal atomic layer etching. Materials and reagents are varied systematically, so this pair needn't be a known or workable etch. Each value is the energy of its equation's right side less the left, so a large positive one is a very unfavourable step. What isn't in square brackets is a gas. Each gas is the one written molecule, though some would condense or form dimers, as those of Al and Ga do strongly. Plane-wave PAW DFT, with no zero-point terms. Learned potentials proposed the structures, r²SCAN+rVV10 converged them, and any other method is a single point on those. RPBE has no dispersion term, so can put a state that dispersion binds, as it does a large adsorbed molecule, far too high. This sort of step hasn't been checked against measurements on surfaces. With two or more ligands on the atom, one search alone can miss a far lower form. "], "members": [{"member": "1", "note": "[surface] + pyridine → [vacancy] + AlF₃(py). The whole face can rebuild to a lower form. Its own record lists a doubt.", "r²SCAN+rVV10": 1.32, "HSE06-D3(BJ)": 1.28, "rev-vdW-DF2": 0.92, "RPBE": 0.22, "ωB97M-V": 1.23}, {"member": "2", "note": "[surface] + 2 pyridine → [vacancy] + AlF₃(py)₂. The whole face can rebuild to a lower form. Its own record lists a doubt.", "r²SCAN+rVV10": 0.42, "HSE06-D3(BJ)": 0.48, "rev-vdW-DF2": 0.16, "RPBE": -0.18, "ωB97M-V": 0.38}], "agreement": {"margin": 0.03, "all methods but RPBE": {"on_each_member's_sign": {"agree": 2, "disagree": 0}, "on_each_pair's_order": {"agree": 1, "disagree": 0}}, "all methods": {"on_each_member's_sign": {"agree": 1, "disagree": 1}, "on_each_pair's_order": {"agree": 1, "disagree": 0}}, "HSE06-D3(BJ) against r²SCAN+rVV10": {"on_each_member's_sign": {"agree": 2, "disagree": 0}, "on_each_pair's_order": {"agree": 1, "disagree": 0}, "mean_difference": 0.01, "mean_absolute_difference_as_percent_of_the_mean_size": 5.7, "mean_absolute_difference_in_changes_between_members_as_percent_of_their_mean_size": 11.1}, "rev-vdW-DF2 against r²SCAN+rVV10": {"on_each_member's_sign": {"agree": 2, "disagree": 0}, "on_each_pair's_order": {"agree": 1, "disagree": 0}, "mean_difference": -0.33, "mean_absolute_difference_as_percent_of_the_mean_size": 37.9, "mean_absolute_difference_in_changes_between_members_as_percent_of_their_mean_size": 15.6}, "ωB97M-V against r²SCAN+rVV10": {"on_each_member's_sign": {"agree": 2, "disagree": 0}, "on_each_pair's_order": {"agree": 1, "disagree": 0}, "mean_difference": -0.065, "mean_absolute_difference_as_percent_of_the_mean_size": 7.5, "mean_absolute_difference_in_changes_between_members_as_percent_of_their_mean_size": 5.6}, "RPBE against r²SCAN+rVV10": {"on_each_member's_sign": {"agree": 1, "disagree": 1}, "on_each_pair's_order": {"agree": 1, "disagree": 0}, "mean_difference": -0.85, "mean_absolute_difference_as_percent_of_the_mean_size": 97.7, "mean_absolute_difference_in_changes_between_members_as_percent_of_their_mean_size": 55.6}}}]}